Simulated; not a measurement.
{"material": "amorphous Si₄₉Ta₃₃Sc₁₈ oxide", "family": "silicate, aluminate and oxynitride glasses", "design": {"Al": 0, "Mg": 0, "Sr": 0, "La": 0, "Y": 0, "Sc": 18, "Ta": 33, "Ti": 0, "nitrogen": 0}, "nominal_atomic_percent": {"Si": 15.94, "Ta": 10.73, "Sc": 5.85, "O": 67.48}, "method": "One small cell of this glass, which a learned potential quenched from the melt. r²SCAN in the DFT code relaxed the atoms without spin, in a cell whose volume the potential had set, and HSE06 was run on the result. A gap lies between a cell's highest filled and lowest empty levels at Γ, so tail and defect states count. The formation energy is from the elements' crystals and O₂ and N₂ molecules, with no correction. The quench is many orders of magnitude faster than any real melt's, and the glass has no hydrogen or pores, so a deposited film may be denser or lighter. This composition may crystallise or unmix when it is really melted.", "check_against_measurements": "None of these values has been checked against measurements.", "atoms_in_the_cell": {"O": 56, "Sc": 5, "Si": 13, "Ta": 9}, "shows_crystalline_order": false, "formation_energy_ev_per_atom": -3.052, "r2scan_gap_ev": 4.071, "hse06_gap_ev": 5.166, "relaxation": {"converged": true, "steps": 8, "energy_change_ev": -0.272, "largest_force_left_ev_per_angstrom": 0.056}, "structure_from_the_learned_potential": {"cubic_cell_side_angstrom": 10.739, "positions_angstrom": {"O": [[8.388, 8.196, 0.051], [4.052, 2.469, 5.651], [8.596, 3.996, 2.965], [5.93, 0.314, 1.141], [5.97, 7.653, 4.424], [0.27, 5.291, 3.213], [8.879, 0.21, 6.897], [3.807, 1.058, 7.948], [10.336, 5.525, 6.139], [7.956, 5.426, 7.41], [0.084, 2.782, 2.301], [5.921, 7.589, 0.959], [3.405, 6.721, 2.709], [1.791, 2.473, 4.371], [8.005, 5.729, 4.806], [1.234, 8.993, 7.019], [9.178, 8.282, 8.35], [3.791, 8.1, 5.454], [4.212, 6.655, 9.578], [5.829, 0.594, 6.139], [7.487, 9.672, 5.145], [9.91, 4.832, 0.899], [1.075, 0.283, 1.809], [8.754, 7.677, 6.007], [7.633, 2.391, 7.447], [7.565, 10.247, 8.847], [4.495, 5.035, 1.118], [2.619, 10.617, 10.116], [6.051, 2.97, 1.337], [10.089, 1.865, 9.192], [2.442, 5.31, 7.519], [7.221, 1.828, 10.102], [5.23, 10.066, 3.545], [5.16, 5.745, 6.452], [2.962, 4.733, 4.787], [8.138, 6.92, 2.37], [2.013, 2.269, 9.451], [1.452, 7.529, 4.407], [3.01, 8.398, 0.708], [1.278, 10.42, 4.345], [0.712, 8.218, 1.856], [0.746, 2.982, 7.23], [1.63, 5.799, 0.82], [5.989, 4.827, 3.296], [9.73, 1.293, 4.383], [7.208, 1.047, 3.363], [4.008, 3.125, 2.985], [7.437, 9.3, 2.326], [0.013, 9.341, 10.226], [0.494, 4.299, 9.514], [7.14, 3.31, 5.109], [5.102, 3.97, 8.414], [6.165, 8.718, 7.064], [3.615, 10.46, 5.731], [4.482, 1.767, 10.329], [10.504, 6.76, 9.957]], "Sc": [[1.224, 4.507, 6.137], [4.409, 6.352, 4.601], [7.838, 1.206, 5.216], [6.624, 4.053, 7.013], [7.909, 7.853, 4.102]], "Si": [[0.306, 5.416, 10.638], [7.456, 4.412, 3.991], [9.704, 8.139, 9.85], [10.079, 4.203, 2.364], [0.638, 2.842, 8.816], [3.236, 1.238, 9.462], [4.293, 1.048, 6.427], [7.492, 7.955, 1.345], [6.452, 10.622, 2.603], [5.92, 1.715, 0.32], [5.122, 3.978, 2.141], [8.846, 6.048, 6.249], [3.249, 3.174, 4.407]], "Ta": [[4.171, 5.508, 8.048], [2.024, 9.086, 5.467], [5.41, 9.324, 5.352], [4.198, 6.909, 0.755], [8.025, 9.24, 7.185], [1.495, 9.656, 0.606], [8.352, 1.23, 8.675], [0.554, 1.283, 3.478], [1.448, 6.729, 2.665]]}}, "structure_relaxed_by_dft": {"cubic_cell_side_angstrom": 10.739, "positions_angstrom": {"O": [[8.321, 8.156, 0.039], [4.047, 2.418, 5.64], [8.624, 3.976, 2.938], [5.893, 0.309, 1.163], [5.982, 7.653, 4.424], [0.287, 5.262, 3.182], [8.865, 0.245, 6.89], [3.794, 1.062, 7.952], [10.356, 5.559, 6.11], [7.987, 5.412, 7.392], [0.115, 2.752, 2.308], [5.843, 7.61, 0.98], [3.387, 6.743, 2.722], [1.79, 2.479, 4.39], [8.028, 5.748, 4.782], [1.262, 8.954, 7.001], [9.205, 8.268, 8.338], [3.814, 8.032, 5.517], [4.186, 6.65, 9.598], [5.816, 0.56, 6.135], [7.482, 9.688, 5.16], [9.969, 4.804, 0.858], [1.04, 0.222, 1.838], [8.737, 7.693, 6.009], [7.534, 2.362, 7.446], [7.605, 10.239, 8.841], [4.52, 5.047, 1.142], [2.537, 10.658, 10.124], [6.053, 2.949, 1.33], [10.078, 1.943, 9.122], [2.506, 5.283, 7.495], [7.202, 1.784, 10.093], [5.23, 10.064, 3.585], [5.217, 5.711, 6.415], [3.017, 4.72, 4.807], [8.063, 6.897, 2.366], [2.015, 2.314, 9.436], [1.427, 7.482, 4.447], [3.0, 8.434, 0.716], [1.246, 10.431, 4.434], [0.692, 8.215, 1.897], [0.782, 3.018, 7.185], [1.68, 5.846, 0.812], [6.019, 4.799, 3.29], [9.744, 1.305, 4.378], [7.198, 1.039, 3.368], [4.032, 3.1, 2.996], [7.407, 9.286, 2.328], [10.667, 9.369, 10.291], [0.559, 4.372, 9.448], [7.196, 3.322, 5.104], [5.096, 4.025, 8.4], [6.177, 8.731, 7.082], [3.609, 10.406, 5.788], [4.463, 1.764, 10.335], [10.519, 6.794, 10.002]], "Sc": [[1.239, 4.55, 6.115], [4.451, 6.365, 4.587], [7.817, 1.206, 5.213], [6.644, 4.083, 6.987], [7.9, 7.879, 4.103]], "Si": [[0.366, 5.437, 10.629], [7.499, 4.428, 3.97], [9.659, 8.135, 9.86], [10.109, 4.176, 2.329], [0.652, 2.894, 8.776], [3.211, 1.249, 9.458], [4.287, 1.019, 6.434], [7.43, 7.94, 1.348], [6.43, 10.61, 2.626], [5.906, 1.689, 0.318], [5.135, 3.957, 2.148], [8.867, 6.069, 6.231], [3.262, 3.168, 4.416]], "Ta": [[4.211, 5.553, 8.011], [2.039, 9.048, 5.465], [5.395, 9.331, 5.382], [4.133, 6.9, 0.735], [8.024, 9.261, 7.191], [1.461, 9.644, 0.606], [8.347, 1.252, 8.648], [0.566, 1.266, 3.501], [1.439, 6.735, 2.691]]}}, "run_times": ["a learned potential's quench at 7 K/ps in LAMMPS, 4 melts to a run, 4 runs (396 to 400 atoms): 2,416 to 2,494 s each on 4 vCPUs (Intel Xeon).", "a learned potential's quench of 6 small cells in LAMMPS (83 atoms): 273 s on 4 vCPUs (AMD EPYC).", "r²SCAN relaxation, 6 runs (77 to 83 atoms): 33 to 116 s each on 16 vCPUs (AMD EPYC, Intel Xeon).", "r²SCAN single point, 6 runs (77 to 83 atoms): 7 to 15 s each on 16 vCPUs (AMD EPYC).", "HSE06 single point, 6 runs (77 to 83 atoms): 14 to 21 s each on 16 vCPUs (AMD EPYC)."]}